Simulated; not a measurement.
{"series": "Single impacts of Xe at 25 eV on bare TiN(100), along the normal", "what_changes": "the aim", "about": "These values are gathered from the members' own records, and the series may have further members that aren't given here. A pair of members is compared in the methods that have both. The methods disagree on it if two put it in opposite orders, each by more than any stated margin, and it's otherwise too close to tell if one is within that margin. Signs are counted likewise. A percentage is null where the mean size is within the margin. Agreement between methods doesn't show that they're right.", "quantities": [{"quantity": "the share of its energy that the projectile takes away, in %", "methods_and_checks": ["Each value is from one trajectory of a neutral atom into a slab at rest, by Born–Oppenheimer dynamics in VASP in the functional that is named. It hasn't been checked against measurements. The periodic cells are small, which can change what leaves and the damage. Such cells were tested against much larger ones with Ar, on a learned potential. Where either cell lost an atom off its top, both lost as many in about 70%. The counts of broken bonds differed by 28% of their mean. Bonds are judged by distance."], "members": [{"member": "a point 0.1 Å from the highest Ti atom", "note": "In r²SCAN: The Xe is reflected, and keeps 7.29 eV (29.2% of its energy). Nothing else leaves within 304 fs. No bond is left broken or new.", "r²SCAN": 29.2}, {"member": "point 1 of an evenly scattered sequence", "note": "In r²SCAN: The Xe is reflected, and keeps 9.99 eV (40.0% of its energy). Nothing else leaves within 324 fs. No bond is left broken or new.", "r²SCAN": 40.0}]}, {"quantity": "the projectile's greatest depth beneath the host's highest atom, in Å", "methods_and_checks": ["Each value is from one trajectory of a neutral atom into a slab at rest, by Born–Oppenheimer dynamics in VASP in the functional that is named. It hasn't been checked against measurements."], "members": [{"member": "a point 0.1 Å from the highest Ti atom", "r²SCAN": -0.99}, {"member": "point 1 of an evenly scattered sequence", "r²SCAN": -0.49}]}, {"quantity": "the greatest kinetic energy of any of the slab's atoms, in eV", "methods_and_checks": ["Each value is from one trajectory of a neutral atom into a slab at rest, by Born–Oppenheimer dynamics in VASP in the functional that is named. It hasn't been checked against measurements."], "members": [{"member": "a point 0.1 Å from the highest Ti atom", "r²SCAN": 7.82}, {"member": "point 1 of an evenly scattered sequence", "r²SCAN": 5.03}]}, {"quantity": "the potential energy at the step with the greatest force on the projectile, in eV", "methods_and_checks": ["Single points in VASP on structures from one r²SCAN trajectory for each member, counted from the slab at rest and the projectile far away. All the methods share those structures, and what an impact leaves is partly chance, so their agreement doesn't make a jump between members a trend. No such energy has been checked against a measurement."], "members": [{"member": "a point 0.1 Å from the highest Ti atom", "r²SCAN": 9.99, "r²SCAN+rVV10": 9.67, "PBEsol": 9.07, "RPBE": 10.54}, {"member": "point 1 of an evenly scattered sequence", "r²SCAN": 11.05, "r²SCAN+rVV10": 10.7, "PBEsol": 9.97, "RPBE": 11.76}], "agreement": {"margin": 0.2, "all methods": {"on_each_member's_sign": {"agree": 2, "disagree": 0}, "on_each_pair's_order": {"agree": 1, "disagree": 0}}, "r²SCAN+rVV10 against r²SCAN": {"on_each_member's_sign": {"agree": 2, "disagree": 0}, "on_each_pair's_order": {"agree": 1, "disagree": 0}, "mean_difference": -0.335, "mean_absolute_difference_as_percent_of_the_mean_size": 3.2, "mean_absolute_difference_in_changes_between_members_as_percent_of_their_mean_size": 2.8}, "PBEsol against r²SCAN": {"on_each_member's_sign": {"agree": 2, "disagree": 0}, "on_each_pair's_order": {"agree": 1, "disagree": 0}, "mean_difference": -1.0, "mean_absolute_difference_as_percent_of_the_mean_size": 9.5, "mean_absolute_difference_in_changes_between_members_as_percent_of_their_mean_size": 15.1}, "RPBE against r²SCAN": {"on_each_member's_sign": {"agree": 2, "disagree": 0}, "on_each_pair's_order": {"agree": 1, "disagree": 0}, "mean_difference": 0.63, "mean_absolute_difference_as_percent_of_the_mean_size": 6.0, "mean_absolute_difference_in_changes_between_members_as_percent_of_their_mean_size": 15.1}}}]}